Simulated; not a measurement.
{"formula": "Al3AsTe3", "space_group": "Cm", "property": "Seebeck coefficient against doping and temperature", "of": {"carriers": "holes"}, "method": {"name": "Boltzmann equation at a constant relaxation time, on r²SCAN's bands with spin–orbit coupling and without rVV10", "program": "The DFT code and BoltzTraP2 26.3.1", "known_error": "In our tests on 18 doped crystals with gaps under 1 eV in r²SCAN, it missed 76 measured coefficients by 24 μV/K in the median, and nine in ten by under 100."}, "notes": ["BoltzTraP2 interpolated the bands from 584 k-points that symmetry leaves distinct, and misses further points near the edges by about 1 meV.", "Each mass is that of one parabolic band with as many holes and the same conductivity or Seebeck coefficient. Those are of the holes alone, and count the undoped crystal's own among them.", "While one sign of carrier conducts, the coefficient depends on how the relaxation time changes with energy, and not on its length. The second set of values has scattering in proportion to the density of states, which in doped crystals missed measurements by more, nearly always falling short, and sometimes had the wrong sign.", "The highest power factor is sought among the dopings of 10¹⁷ to 10²¹ per cm³ that give the coefficient the carriers' own sign, and leave the Fermi level within 0.5 eV of the gap.", "Doping only moves the Fermi level in the static crystal's bands, which is crude at 10²¹ per cm³. Phonon drag and polarons are left out, and whether the crystal can be so doped or so heated isn't calculated.", "The remaining notes are on the crystal's structure and ground state.", "Without spin–orbit coupling, a narrow gap in r²SCAN+rVV10 of a compound of Sb, Te, Hg or Tl can be too wide as well as too narrow."], "caution": "Some of these results are doubtful; see the notes after them.", "values": {"net_doping_per_cm3": [1e+18, 1e+19, 1e+20, 1e+21], "seebeck_coefficient_microvolt_per_K": {"300 K": [563, 365, 175, 31], "600 K": [630, 436, 239, 58], "900 K": [107, 451, 272, 79]}, "seebeck_coefficient_with_scattering_by_density_of_states_microvolt_per_K": {"300 K": [507, 314, 144, 30], "600 K": [598, 408, 218, 61], "900 K": [-81, 421, 261, 86]}, "seebeck_coefficient_by_axis_microvolt_per_K": {"best conducting": {"300 K": [566, 368, 178, 33], "600 K": [637, 440, 243, 63], "900 K": [382, 467, 277, 84]}, "second": {"300 K": [540, 343, 152, -1], "600 K": [585, 402, 204, 8], "900 K": [-415, 335, 229, 23]}, "third": {"300 K": [588, 392, 206, 14], "600 K": [626, 455, 256, 25], "900 K": [-446, 337, 267, 37]}}, "conductivity_over_relaxation_time_1e18_per_ohm_m_s": {"300 K": [0.043, 0.43, 4.1, 31], "600 K": [0.038, 0.38, 3.7, 30], "900 K": [0.086, 0.35, 3.4, 28]}, "conductivity_over_relaxation_time_by_axis_1e18_per_ohm_m_s": {"best conducting": {"300 K": [0.11, 1.1, 10, 85], "600 K": [0.099, 0.99, 9.7, 82], "900 K": [0.17, 0.93, 9.0, 78]}, "second": {"300 K": [0.018, 0.18, 1.6, 6.3], "600 K": [0.013, 0.13, 1.2, 5.5], "900 K": [0.068, 0.11, 0.93, 4.8]}, "third": {"300 K": [0.0022, 0.022, 0.22, 2.5], "600 K": [0.0024, 0.024, 0.24, 2.0], "900 K": [0.02, 0.025, 0.22, 1.7]}}, "undoped_seebeck_coefficient_microvolt_per_K": {"600 K": -255, "900 K": -202}, "undoped_seebeck_coefficient_with_scattering_by_density_of_states_microvolt_per_K": {"600 K": -514, "900 K": -320}, "undoped_seebeck_coefficient_by_axis_microvolt_per_K": {"best conducting": {"600 K": 234, "900 K": 126}, "second": {"600 K": -697, "900 K": -536}, "third": {"600 K": -741, "900 K": -546}}, "undoped_conductivity_over_relaxation_time_1e18_per_ohm_m_s": {"600 K": 0.0034, "900 K": 0.089}, "undoped_conductivity_over_relaxation_time_by_axis_1e18_per_ohm_m_s": {"best conducting": {"600 K": 0.0049, "900 K": 0.13}, "second": {"600 K": 0.0041, "900 K": 0.1}, "third": {"600 K": 0.0012, "900 K": 0.03}}, "undoped_carriers_of_each_sign_per_cm3": {"600 K": 3.1e+16, "900 K": 8.6e+17}, "fermi_level_below_the_valence_band_top_eV": {"300 K": [-0.1, -0.04, 0.03, 0.21], "600 K": [-0.26, -0.14, -0.01, 0.21], "900 K": [-0.41, -0.26, -0.07, 0.21]}, "conductivity_mass_in_electron_masses": {"300 K": [0.65, 0.66, 0.69, 0.9], "600 K": [0.74, 0.74, 0.76, 0.94], "900 K": [0.81, 0.81, 0.83, 1.0]}, "seebeck_mass_in_electron_masses": {"300 K": [1.7, 1.7, 1.7, 1.0], "600 K": [1.5, 1.5, 1.4, 0.99], "900 K": [1.3, 1.3, 1.3, 0.92]}, "highest_power_factor_over_relaxation_time_1e10_W_per_m_K2_s": {"300 K": 13, "600 K": 24, "900 K": 31}, "doping_at_that_power_factor_per_cm3": {"300 K": 1e+20, "600 K": 2e+20, "900 K": 3e+20}, "seebeck_coefficient_at_that_power_factor_microvolt_per_K": {"300 K": 163, "600 K": 172, "900 K": 181}, "gap_of_these_bands_eV": 0.83}, "structure": {"cell": {"a": 13.712, "b": 4.106, "c": 7.215, "beta": 99.01}, "sites": [["Al", "2a", 0, 0, 0], ["Al", "2a", 0.2459, 0, 0.7811], ["Al", "2a", 0.4973, 0, 0.5325], ["As", "2a", 0.4299, 0, 0.8302], ["Te", "2a", 0.1869, 0, 0.0964], ["Te", "2a", 0.6904, 0, 0.554], ["Te", "2a", 0.9228, 0, 0.3243]], "relaxed_in": "r²SCAN+rVV10", "starting_structure": "a guess, made by putting other elements into a known structure and scaling its cell"}, "ground_state": {"method": "r²SCAN+rVV10", "program": "dft", "energy_above_hull_meV_per_atom": 23, "magnetic_order": "none"}, "notes_on_the_results": {"notes": ["The undoped crystal's own electrons and holes change the coefficient by 10 μV/K or more up to 10¹⁹ per cm³ at 900 K, and the second set's often at heavier doping and lower temperature too. Those values hang on the gap, and on giving electrons and holes the same relaxation time. r²SCAN usually makes a gap too narrow. HSE06 gives these bands a gap of 1.13 eV.", "The bands have a gap of 0.83 eV, against a gap of 0.88 eV without spin–orbit coupling.", "Within 0.3 eV of their top, the valence bands have maxima at Γ (one valley).", "The undoped values hang on the gap, and the coefficient above all on the assumption that electrons and holes have the same relaxation time. At 600 K they hold only for a perfect crystal, since a real one's defects can outnumber so few carriers. At 300 K the gap is too wide for the sums to give them.", "The values without an axis are for grains of all orientations side by side. In so low a symmetry the axes are the conductivity's principal ones, which are found anew at each doping and temperature. It can conduct under 5% as well along the third as it does at best, so the coefficient there is of little use, and a few carriers of the other sign can set it.", "The remaining notes are on the crystal's structure and ground state.", "Another structure of this formula, one built by analogy in space group Pmn2_1, lies 7 meV per atom below the crystal."]}, "run_times": {"this_property": ["r²SCAN single point, 2 runs (7 atoms): 8 s (48 k-points) and 17 s (200 k-points) on 4 vCPUs (AMD EPYC).", "r²SCAN single point with band energies (7 atoms, 128 k-points, bands at 193 k-points): 15 s on 16 vCPUs (AMD EPYC).", "r²SCAN single point with band energies (7 atoms, 128 k-points, bands at 43 k-points): 19 s on 4 vCPUs (AMD EPYC).", "r²SCAN+SOC single point with band energies, 4 runs (7 atoms, 96 k-points): from 13 s (bands at 58 k-points) to 67 s (bands at 221 k-points) on 16 vCPUs, summing to 2.2 min.", "BoltzTraP2, band interpolation and Boltzmann transport (7 atoms, 12 bands, 584 irreducible k-points): 28 s on 4 vCPUs (Intel Xeon).", "BoltzTraP2, band interpolation and search for valleys (7 atoms, 12 bands, 584 irreducible k-points): 22 s on 4 vCPUs (Intel Xeon).", "Together these used 46 vCPU-minutes."]}}